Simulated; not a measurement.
{"series": "Ordered monolayers: R = undec-10-enyl; bare Ni(111); 4.81 molecules per nm²", "what_changes": "the head", "about": "These values are gathered from the members' own records, and the series may have further members that aren't given here. A pair of members is compared in the methods that have both. The methods disagree on it if two put it in opposite orders, each by more than any stated margin, and it's otherwise too close to tell if one is within that margin. Signs are counted likewise. A percentage is null where the mean size is within the margin. Agreement between methods doesn't show that they're right.", "quantities": [{"quantity": "the energy of the equation, per molecule, in eV", "methods_and_checks": ["Plane-wave PAW DFT in VASP 6.6.1, at 0 K with no vibrations. rev-vdW-DF2 relaxed the structures, and r²SCAN+rVV10, optB88-vdW and BEEF-vdW are single points on those. These calculations missed our marks against measured monolayers, as their changes of work function are off by 69 to 87%, mostly too negative, and their energies are unchecked. A second, harder search of 55 random layers found a packing over 0.1 eV lower for 3 of them, by up to 0.3 eV (16%). It moved their changes of work function, which depend strongly on the packing, by about 0.14 eV (12%) on average, and by up to 1.6 eV."], "members": [{"member": "R–COOH → RCOO* + ½ H₂", "rev-vdW-DF2": -1.69, "r²SCAN+rVV10": -2.0, "optB88-vdW": -2.17, "BEEF-vdW": -1.34}, {"member": "R–PO(OH)₂ → RPO₃H* + ½ H₂", "rev-vdW-DF2": -2.28, "r²SCAN+rVV10": -2.68, "optB88-vdW": -2.77, "BEEF-vdW": -1.77}, {"member": "R–SH → RS* + ½ H₂", "rev-vdW-DF2": -2.45, "r²SCAN+rVV10": -2.62, "optB88-vdW": -2.75, "BEEF-vdW": -1.75}], "agreement": {"margin": 0.1, "all methods": {"on_each_member's_sign": {"agree": 3, "disagree": 0}, "on_each_pair's_order": {"agree": 2, "disagree": 0, "too_close_to_tell": 1}}, "r²SCAN+rVV10 against rev-vdW-DF2": {"on_each_member's_sign": {"agree": 3, "disagree": 0}, "on_each_pair's_order": {"agree": 2, "disagree": 0, "too_close_to_tell": 1}, "mean_difference": -0.293, "mean_absolute_difference_as_percent_of_the_mean_size": 13.7, "mean_absolute_difference_in_changes_between_members_as_percent_of_their_mean_size": 30.3}, "optB88-vdW against rev-vdW-DF2": {"on_each_member's_sign": {"agree": 3, "disagree": 0}, "on_each_pair's_order": {"agree": 2, "disagree": 0, "too_close_to_tell": 1}, "mean_difference": -0.423, "mean_absolute_difference_as_percent_of_the_mean_size": 19.8, "mean_absolute_difference_in_changes_between_members_as_percent_of_their_mean_size": 25.0}, "BEEF-vdW against rev-vdW-DF2": {"on_each_member's_sign": {"agree": 3, "disagree": 0}, "on_each_pair's_order": {"agree": 2, "disagree": 0, "too_close_to_tell": 1}, "mean_difference": 0.52, "mean_absolute_difference_as_percent_of_the_mean_size": 24.3, "mean_absolute_difference_in_changes_between_members_as_percent_of_their_mean_size": 46.1}}}, {"quantity": "the change of work function, in eV", "methods_and_checks": ["Plane-wave PAW DFT in VASP 6.6.1, at 0 K with no vibrations. rev-vdW-DF2 relaxed the structures, and r²SCAN+rVV10, optB88-vdW and BEEF-vdW are single points on those. These calculations missed our marks against measured monolayers, as their changes of work function are off by 69 to 87%, mostly too negative, and their energies are unchecked. A second, harder search of 55 random layers found a packing over 0.1 eV lower for 3 of them, by up to 0.3 eV (16%). It moved their changes of work function, which depend strongly on the packing, by about 0.14 eV (12%) on average, and by up to 1.6 eV."], "members": [{"member": "R–COOH → RCOO* + ½ H₂", "rev-vdW-DF2": -1.17, "r²SCAN+rVV10": -1.02, "optB88-vdW": -1.12, "BEEF-vdW": -0.96}, {"member": "R–PO(OH)₂ → RPO₃H* + ½ H₂", "rev-vdW-DF2": -0.93, "r²SCAN+rVV10": -0.81, "optB88-vdW": -0.89, "BEEF-vdW": -0.74}, {"member": "R–SH → RS* + ½ H₂", "rev-vdW-DF2": -1.76, "r²SCAN+rVV10": -1.66, "optB88-vdW": -1.72, "BEEF-vdW": -1.58}], "agreement": {"margin": 0.3, "all methods": {"on_each_member's_sign": {"agree": 3, "disagree": 0}, "on_each_pair's_order": {"agree": 2, "disagree": 0, "too_close_to_tell": 1}}, "r²SCAN+rVV10 against rev-vdW-DF2": {"on_each_member's_sign": {"agree": 3, "disagree": 0}, "on_each_pair's_order": {"agree": 2, "disagree": 0, "too_close_to_tell": 1}, "mean_difference": 0.123, "mean_absolute_difference_as_percent_of_the_mean_size": 9.6, "mean_absolute_difference_in_changes_between_members_as_percent_of_their_mean_size": 6.0}, "optB88-vdW against rev-vdW-DF2": {"on_each_member's_sign": {"agree": 3, "disagree": 0}, "on_each_pair's_order": {"agree": 2, "disagree": 0, "too_close_to_tell": 1}, "mean_difference": 0.0433, "mean_absolute_difference_as_percent_of_the_mean_size": 3.4, "mean_absolute_difference_in_changes_between_members_as_percent_of_their_mean_size": 1.2}, "BEEF-vdW against rev-vdW-DF2": {"on_each_member's_sign": {"agree": 3, "disagree": 0}, "on_each_pair's_order": {"agree": 2, "disagree": 0, "too_close_to_tell": 1}, "mean_difference": 0.193, "mean_absolute_difference_as_percent_of_the_mean_size": 15.0, "mean_absolute_difference_in_changes_between_members_as_percent_of_their_mean_size": 3.6}}}]}